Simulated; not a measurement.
{"formula": "Mn3Pd12Si", "space_group": "P4/mmm", "property": "magnetic ground state among collinear orders", "method": {"name": "r²SCAN", "program": "dft", "known_error": "On metals of V to Ni other than oxides and halides in our tests, it told rightly whether a magnet has a net moment or is an antiferromagnet in 82 of 96, made strong magnets' net moments 14% too large on average, and gave moments to 13 of 22 that have no magnetic order. Its competing phases and elements may have used any of our builds. Put on one zero, their energies agreed within 0.13 meV per atom in nine of ten, but about one magnetic run in fifty ended in another state."}, "notes": ["The moments are spins alone, and a site's is that within a sphere whose radius is about 0.4 of its atom's shortest bond.", "A label such as Mn1 counts that element's sites, in the structure's order.", "Moments that are too large can reverse the polarisation's sign, as they do in iron.", "In our tests r²SCAN made most magnetic metals' net moments too large, a few by over half. A weak moment can be several times too large, and even a large one may not be real."], "caution": "Some of these results are doubtful; see the notes after them.", "structure": {"cell": {"a": 3.905, "c": 15.399}, "sites": [["Mn", "1a", 0, 0, 0], ["Mn", "2g", 0, 0, 0.2525], ["Pd", "1c", 0.5, 0.5, 0], ["Pd", "1d", 0.5, 0.5, 0.5], ["Pd", "2h", 0.5, 0.5, 0.2536], ["Pd", "4i", 0, 0.5, 0.1264], ["Pd", "4i", 0, 0.5, 0.3813], ["Si", "1b", 0, 0, 0.5]], "relaxed_in": "r²SCAN", "starting_structure": "a guess, made by putting other elements into a known structure and scaling its cell"}, "values": {"magnetic_order": "ferromagnetic", "kind_of_order_is_decided_in_this_method": false, "net_moment_μB_per_formula_unit": 14.68, "magnetisation_T": 0.73, "site_moments_μB": {"Mn1": 4.18, "Mn2": 4.18, "Pd1": 0.28, "Pd2": 0.07, "Pd3": 0.2, "Pd4": 0.24, "Pd5": 0.11}, "spin_polarisation_at_fermi_level_percent": -24, "list_of_orders": [{"order": "parallel spins", "energy_meV_per_magnetic_atom": 0}, {"order": "spins opposed in none of the Mn1–Mn1 pairs at 3.90 Å, none of the Mn1–Mn2 pairs at 3.90 Å and all of the Mn2–Mn2 pairs at 7.64 Å", "energy_meV_per_magnetic_atom": 8.1}, {"order": "spins opposed in 1/4 of the Mn1–Mn1 pairs at 3.90 Å, none of the Mn1–Mn2 pairs at 3.90 Å and none of the Mn2–Mn2 pairs at 7.64 Å", "energy_meV_per_magnetic_atom": 12.7}, {"order": "spins opposed in all of the Mn1–Mn1 pairs at 3.90 Å, none of the Mn1–Mn2 pairs at 3.90 Å and none of the Mn2–Mn2 pairs at 7.64 Å", "energy_meV_per_magnetic_atom": 42}]}, "ground_state": {"method": "r²SCAN", "program": "dft", "energy_above_hull_meV_per_atom": 61}, "notes_on_the_results": {"notes": ["By their coarse meshes of k-points, the list's energies can be several meV off.", "The polarisation is averaged over about 0.1 eV, and is negative since it favours the minority spin.", "The magnetic order is undecided, since the lowest states are too close to rank with confidence. One of them has opposed spins and no net moment, and the values are for another.", "This is the lowest state found from 14 collinear starts. The list's distances and energies, per Mn, are from rougher runs with fewer k-points, on the structure relaxed from parallel spins. With the two compared states relaxed and with the full k-points, the best other state lies 3.7 meV per Mn higher. The list leaves out further states, from +36 up."]}}